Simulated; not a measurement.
{"title": "B dissolved in ordered Ti₂CN, between its sites and at its vacancies", "series": ["B in conducting nitrides, at vacancies", "B in conducting nitrides, between the sites", "Light impurities in ordered Ti₂CN, at C vacancies", "Light impurities in ordered Ti₂CN, at N vacancies", "Light impurities in ordered Ti₂CN, at Ti vacancies", "Light impurities in ordered Ti₂CN, between the sites"], "method": "Plane-wave PAW DFT in VASP 6.6.1, in a neutral periodic cell of the ideal crystal, of fixed size, with no spin–orbit coupling. The supercells have no spin, though PBEsol tested the guest's main structures for a moment. The learned potentials PET-OMat-S 1.0 and PET-MAD-S 1.6 proposed structures and shaped the optimiser's steps, and give none of the values. r²SCAN relaxed them with quicker settings: a coarse 2×2×2 k-mesh, a smearing of 0.2 eV, a cutoff of 400 eV, and softer PAW datasets, some with fewer semicore shells. Those also gave the guest's force constants, by central differences with the host held still. Its final energies are single points at 500 eV, with the recommended or harder datasets, on a 5×5×5 mesh in the coarse mesh's density (Harris's energy), extrapolated from a smearing of 0.1 eV to none. For those each structure was given any symmetry that it had within 0.1 Å, and stretched to those datasets' lattice, which was relaxed at 800 eV. r²SCAN+rVV10, PBEsol and RPBE gave single points at those structures on the coarse mesh, stretched to each one's own lattice (for r²SCAN+rVV10 only to first order, by the pressure), and take r²SCAN's correction for the mesh and its force constants. Each relaxed its own gases and elements.", "search": "Each potential relaxed the guest from starts all over the crystal and within 2.8 Å of each vacancy, and shook the lowest forms. Forms with a neighbour of another element in the vacancy, and the guest at that neighbour's site, were also sought. r²SCAN screened the unlike low ones by single points, and relaxed the likeliest. A lower form can be missed, and the guest meets no other defect or guest. Twenty random cases were searched again, harder and from another seed but with the same potentials. They gave no lower interstitial, and one trap that was 0.04 eV lower. ", "definitions": "A solution energy is that of putting one guest atom in the crystal, in the lowest form found, and is positive where that costs energy. It's static unless it has the zero-point energies, of the guest and the gas alone. At a vacancy the guest may take the empty site or lie beside it, and the removed atom joins its own pure element (diamond; N₂ gas; hexagonal close-packed Ti), so those energies are lower in a crystal that is poor in that element, and the sites are not for one equilibrium. A binding energy is that gained when an interstitial guest meets a vacancy that is already there. A solubility is the guests per host atom in equilibrium with 1 bar of each named gas, for an ideal gas and guests that don't meet. Above about −2 it only says how far the guest's activity must fall for the solution to be dilute, and any compound that the guest forms with the host would cap it. Values at a temperature count the guest's own harmonic vibrations and its equivalent places, but not the host's vibrations, expansion, melting or changes of phase, which can be worth a decade or two. A relaxation volume is the defect's swelling of the crystal at a fixed shape: the rise in the cell's pressure times its volume, over the bulk modulus for an even scaling of the perfect crystal. A free crystal's can differ much where the crystal is anisotropic or its atoms shift under pressure, and a small one even in sign. The strain energy is roughly what the even swelling would release, and hasn't been taken off.", "known_errors": "We found no sound measurement for this sort of guest and host, so these values are unchecked. In tests, a still finer mesh moved solution and binding energies by up to 0.07 eV (6%) in eight cases, harder datasets at 600 eV by up to 0.04 eV (1%) in six, and a self-consistent density moved five solution energies by up to 0.03 eV (1%). Seventeen metals' vacancies were within 3% of a second program's. The fine mesh's own correction can be 0.6 eV (20 to 60%), so the other methods, which borrow it, aren't wholly independent. The cell's size wasn't tested. Relaxation volumes come from the coarse mesh, and were up to 12% off for five interstitials, and probably about 20% for copper's vacancy, though one doubtful test gave 50%.", "host": {"name": "ordered Ti₂CN", "structure": "rock salt with C and N in the γ-LiFeO₂ order, as a model of the random alloy", "space_group": "I4_1/amd (141)", "r²SCAN lattice constants, Å": [4.277, 4.277, 8.592], "r²SCAN bulk modulus, under a uniform stretch with no relaxation, GPa": 282, "supercell": "128 sites, about 12 Å or more from their images", "formation energy, eV per atom": {"r²SCAN": -1.53, "r²SCAN+rVV10": -1.58, "PBEsol": -1.46, "RPBE": -1.23}, "r²SCAN mean Bader charges, e": {"Ti": 1.8, "C": -1.86, "N": -1.74}}, "forms": {"as an interstitial": {"solution energy, eV": {"from α-rhombohedral B": {"static": {"r²SCAN": 3.75, "r²SCAN+rVV10": 3.78, "PBEsol": 3.29, "RPBE": 3.26}}, "from B₂H₆, leaving H₂": {"static": {"r²SCAN": 3.87, "r²SCAN+rVV10": 3.82, "PBEsol": 3.35, "RPBE": 3.39}, "with zero-point energies": {"r²SCAN": 3.58, "r²SCAN+rVV10": 3.52, "PBEsol": 3.06, "RPBE": 3.11}}}, "agreement": "r²SCAN, r²SCAN+rVV10, PBEsol and RPBE put the static solution energy from α-rhombohedral B from 3.26 to 3.78 eV, a spread of 14% of r²SCAN's value.", "log₁₀ of the solubility in this form": {"under B₂H₆ and H₂": {"100 °C": {"r²SCAN": -44.7, "r²SCAN+rVV10": -44.0, "PBEsol": -37.8, "RPBE": -38.5}, "400 °C": {"r²SCAN": -22.5, "r²SCAN+rVV10": -22.1, "PBEsol": -18.7, "RPBE": -19.0}, "800 °C": {"r²SCAN": -12.1, "r²SCAN+rVV10": -11.8, "PBEsol": -9.7, "RPBE": -9.9}}}, "r²SCAN's lowest form": {"form": "The guest lies 1.45 Å from the nearest site, which is one of Ti.", "guest's nearest atoms' distances, Å": {"N": [1.53], "C": [1.61, 1.61], "Ti": [1.96]}, "guest's Bader charge, e": 1.38, "guest's Bader volume, Å³": 3.0, "quanta of the guest's vibrations, meV": [93, 95, 102], "relaxation volume, Å³": 8.5, "strain energy of the fixed cell, eV": 0.05, "atoms around the guest (x y z from it, Å)": "N -1.12 -0.73 0.74; C 0.81 -0.77 -1.16; C 0.81 1.16 0.78; Ti 1.22 -1.06 1.11; Ti -1.36 -0.87 -1.46; Ti -1.36 1.47 0.89; Ti 0.90 1.41 -1.41; N -1.33 1.38 -1.38; C 0.91 -3.03 0.86; N 0.91 -0.85 3.06; Ti 0.89 -2.97 -1.27; N 3.13 -0.86 0.86; Ti -1.24 -2.99 0.86; Ti 0.88 1.32 2.98; Ti -1.26 -0.82 3.02; Ti 3.03 -0.82 -1.34; Ti 3.04 1.33 0.86; N -1.26 -2.96 -1.32"}}, "at the C vacancy": {"lone vacancy's formation energy, eV": {"r²SCAN": 1.26, "r²SCAN+rVV10": 1.33, "PBEsol": 0.86, "RPBE": 0.8}, "solution energy, with the making of the vacancy, eV": {"from α-rhombohedral B": {"static": {"r²SCAN": 1.03, "r²SCAN+rVV10": 1.03, "PBEsol": 0.9, "RPBE": 0.88}}, "from B₂H₆, leaving H₂": {"static": {"r²SCAN": 1.15, "r²SCAN+rVV10": 1.07, "PBEsol": 0.96, "RPBE": 1.02}, "with zero-point energies": {"r²SCAN": 0.84, "r²SCAN+rVV10": 0.75, "PBEsol": 0.65, "RPBE": 0.71}}}, "binding energy, eV": {"static": {"r²SCAN": 3.97, "r²SCAN+rVV10": 4.08, "PBEsol": 3.25, "RPBE": 3.17}, "with zero-point energies": {"r²SCAN": 4.0, "r²SCAN+rVV10": 4.1, "PBEsol": 3.27, "RPBE": 3.2}}, "agreement": "r²SCAN, r²SCAN+rVV10, PBEsol and RPBE put the static binding energy from 3.17 to 4.08 eV, a spread of 23% of r²SCAN's value.", "log₁₀ of the vacancies per host atom that would trap half of the guests": {"100 °C": {"r²SCAN": -53.1, "r²SCAN+rVV10": -54.5, "PBEsol": -43.3, "RPBE": -42.3}, "400 °C": {"r²SCAN": -29.1, "r²SCAN+rVV10": -29.9, "PBEsol": -23.7, "RPBE": -23.1}, "800 °C": {"r²SCAN": -18.0, "r²SCAN+rVV10": -18.5, "PBEsol": -14.6, "RPBE": -14.2}}, "the lone vacancy, in r²SCAN": "Its lowest form found isn't the plain one. Site with no atom of its own within 0.7 Å: N (3.0 Å from the emptied site). An atom of N (0.0 Å from the emptied site) stands on a site of C.", "in r²SCAN": {"form": "The guest is on a site of C, 0.0 Å from its centre.", "guest's nearest atoms' distances, Å": {"Ti": [2.16, 2.16, 2.16, 2.16, 2.17, 2.17]}, "guest's Bader charge, e": -1.62, "guest's Bader volume, Å³": 12.5, "quanta of the guest's vibrations, meV": [81, 83, 83], "relaxation volume, Å³": 1.9, "strain energy of the fixed cell, eV": 0.0, "atoms around the guest (x y z from it, Å)": "Ti 0.00 -2.16 0.01; Ti 0.00 2.16 0.01; Ti 2.16 0.00 -0.01; Ti -2.16 0.00 -0.01; Ti 0.00 0.00 2.17; Ti 0.00 0.00 -2.17; N -2.15 -2.15 0.00; N 2.15 2.15 0.00; N 2.15 -2.15 0.00; N -2.15 2.15 0.00; C 0.00 2.14 2.15; C 0.00 -2.14 2.15; C 2.14 0.00 -2.15; C -2.14 0.00 -2.15; N -2.15 0.00 2.16; N 2.15 0.00 2.16; N 0.00 -2.15 -2.16; N 0.00 2.15 -2.16"}}, "at the N vacancy": {"lone vacancy's formation energy, eV": {"r²SCAN": 2.98, "r²SCAN+rVV10": 3.19, "PBEsol": 2.81, "RPBE": 2.01}, "solution energy, with the making of the vacancy, eV": {"from α-rhombohedral B": {"static": {"r²SCAN": 2.92, "r²SCAN+rVV10": 3.06, "PBEsol": 2.99, "RPBE": 2.25}}, "from B₂H₆, leaving H₂": {"static": {"r²SCAN": 3.04, "r²SCAN+rVV10": 3.1, "PBEsol": 3.05, "RPBE": 2.39}, "with zero-point energies": {"r²SCAN": 2.72, "r²SCAN+rVV10": 2.78, "PBEsol": 2.74, "RPBE": 2.08}}}, "binding energy, eV": {"static": {"r²SCAN": 3.8, "r²SCAN+rVV10": 3.91, "PBEsol": 3.11, "RPBE": 3.02}, "with zero-point energies": {"r²SCAN": 3.83, "r²SCAN+rVV10": 3.93, "PBEsol": 3.13, "RPBE": 3.04}}, "agreement": "r²SCAN, r²SCAN+rVV10, PBEsol and RPBE put the static binding energy from 3.02 to 3.91 eV, a spread of 23% of r²SCAN's value.", "log₁₀ of the vacancies per host atom that would trap half of the guests": {"100 °C": {"r²SCAN": -52.0, "r²SCAN+rVV10": -53.5, "PBEsol": -42.6, "RPBE": -41.4}, "400 °C": {"r²SCAN": -29.0, "r²SCAN+rVV10": -29.8, "PBEsol": -23.8, "RPBE": -23.2}, "800 °C": {"r²SCAN": -18.4, "r²SCAN+rVV10": -18.9, "PBEsol": -15.1, "RPBE": -14.7}}, "in r²SCAN": {"form": "The guest is on a site of C, 0.0 Å from its centre. An atom of C (3.0 Å from the guest) stands on a site of N.", "guest's nearest atoms' distances, Å": {"Ti": [2.16, 2.16, 2.16, 2.16, 2.17, 2.18]}, "guest's Bader charge, e": -1.61, "guest's Bader volume, Å³": 12.5, "quanta of the guest's vibrations, meV": [81, 83, 83], "relaxation volume, Å³": 3.1, "strain energy of the fixed cell, eV": 0.01, "atoms around the guest (x y z from it, Å)": "Ti -2.16 0.00 0.01; Ti 0.00 -2.16 -0.01; Ti 0.00 2.16 -0.01; Ti 0.00 0.00 2.16; Ti 2.17 0.00 0.00; Ti 0.00 0.00 -2.18; N -2.14 -2.15 0.00; N -2.14 2.15 0.00; C -2.14 0.00 2.15; N 0.00 2.15 2.15; N 0.00 -2.15 2.15; C 0.00 -2.15 -2.15; C 0.00 2.15 -2.15; N 2.15 2.15 0.01; N 2.15 -2.15 0.01; C 2.15 0.00 -2.16; C 2.15 0.00 2.16; N -2.15 0.00 -2.16"}}, "at the Ti vacancy": {"lone vacancy's formation energy, eV": {"r²SCAN": 5.58, "r²SCAN+rVV10": 5.76, "PBEsol": 6.02, "RPBE": 5.2}, "solution energy, with the making of the vacancy, eV": {"from α-rhombohedral B": {"static": {"r²SCAN": 5.02, "r²SCAN+rVV10": 5.12, "PBEsol": 5.0, "RPBE": 4.55}}, "from B₂H₆, leaving H₂": {"static": {"r²SCAN": 5.14, "r²SCAN+rVV10": 5.16, "PBEsol": 5.06, "RPBE": 4.69}, "with zero-point energies": {"r²SCAN": 4.83, "r²SCAN+rVV10": 4.84, "PBEsol": 4.75, "RPBE": 4.39}}}, "binding energy, eV": {"static": {"r²SCAN": 4.31, "r²SCAN+rVV10": 4.43, "PBEsol": 4.3, "RPBE": 3.9}, "with zero-point energies": {"r²SCAN": 4.33, "r²SCAN+rVV10": 4.45, "PBEsol": 4.32, "RPBE": 3.92}}, "agreement": "r²SCAN, r²SCAN+rVV10, PBEsol and RPBE put the static binding energy from 3.90 to 4.43 eV, a spread of 12% of r²SCAN's value.", "log₁₀ of the vacancies per host atom that would trap half of the guests": {"100 °C": {"r²SCAN": -58.8, "r²SCAN+rVV10": -60.4, "PBEsol": -58.7, "RPBE": -53.3}, "400 °C": {"r²SCAN": -32.8, "r²SCAN+rVV10": -33.7, "PBEsol": -32.8, "RPBE": -29.8}, "800 °C": {"r²SCAN": -20.8, "r²SCAN+rVV10": -21.3, "PBEsol": -20.7, "RPBE": -18.8}}, "in r²SCAN": {"form": "The guest lies 0.97 Å from the nearest site, which is one of Ti. Site with no atom of its own within 0.7 Å: Ti (1.0 Å from the guest).", "guest's nearest atoms' distances, Å": {"N": [1.52], "C": [1.61, 1.61]}, "guest's Bader charge, e": 1.89, "guest's Bader volume, Å³": 3.0, "quanta of the guest's vibrations, meV": [73, 87, 91], "relaxation volume, Å³": -1.0, "strain energy of the fixed cell, eV": 0.0, "atoms around the guest (x y z from it, Å)": "N -1.35 0.49 -0.50; C 0.53 -1.43 -0.53; C 0.52 0.51 1.44; Ti 0.57 -1.64 1.62; Ti -1.61 0.55 1.66; Ti -1.61 -1.67 -0.59; N -1.59 -1.62 1.62; C 0.58 2.74 -0.57; N 0.58 0.55 -2.81; N 2.83 0.55 -0.57; Ti 0.58 2.69 1.50; Ti -1.51 2.71 -0.58; Ti 0.58 -1.54 -2.70; Ti -1.50 0.54 -2.74; Ti 2.73 -1.52 -0.58; Ti 2.72 0.54 1.55; N -1.56 2.68 1.58"}}}, "run_times": ["a perfect crystal, relaxed in r²SCAN in VASP, 5 runs (2 to 12 atoms): 68 to 3,578 s each on 32 vCPUs (AMD EPYC, Intel Xeon).", "a perfect crystal, relaxed in PBEsol in VASP, 4 runs (2 to 12 atoms): 49 to 1,814 s each on 32 vCPUs (AMD EPYC, Intel Xeon).", "a perfect crystal, relaxed in RPBE in VASP, 4 runs (2 to 12 atoms): 35 to 1,243 s each on 32 vCPUs (AMD EPYC, Intel Xeon).", "a perfect crystal, relaxed in r²SCAN+rVV10 in VASP, 4 runs (2 to 12 atoms): 68 to 1,840 s each on 32 vCPUs (AMD EPYC, Intel Xeon).", "a reference gas, relaxed in r²SCAN in VASP, with its vibrations, 3 runs (2 to 8 atoms): 197 to 926 s each on 16 vCPUs (AMD EPYC).", "a reference gas, relaxed in PBEsol in VASP, with its vibrations, 3 runs (2 to 8 atoms): 131 to 347 s each on 16 vCPUs (AMD EPYC).", "a reference gas, relaxed in RPBE in VASP, with its vibrations, 3 runs (2 to 8 atoms): 90 to 338 s each on 16 vCPUs (AMD EPYC).", "a reference gas, relaxed in r²SCAN+rVV10 in VASP, with its vibrations, 3 runs (2 to 8 atoms): 550 to 2,376 s each on 16 vCPUs (AMD EPYC).", "single points in r²SCAN and r²SCAN+rVV10 in VASP, with Bader charges by critic2, and r²SCAN's levels on the fine mesh, 10 runs (127 to 129 atoms): 4,101 to 12,032 s each on 32 vCPUs (AMD EPYC, Intel Xeon).", "a PBEsol single point in VASP, on the coarse mesh, 10 runs (127 to 129 atoms): 633 to 1,178 s each on 16 vCPUs (AMD EPYC, Intel Xeon).", "a RPBE single point in VASP, on the coarse mesh, 10 runs (127 to 129 atoms): 760 to 1,631 s each on 16 vCPUs (AMD EPYC, Intel Xeon).", "a search for forms and paths with the learned potential PET-OMat-S 1.0, which only proposes structures (129 atoms): 528 s on 8 vCPUs (Intel Xeon).", "a search for forms and paths with the learned potential PET-MAD-S 1.6, which only proposes structures (129 atoms): 1,123 s on 8 vCPUs (AMD EPYC).", "the choice of the next runs, with any further paths from the learned potential PET-OMat-S 1.0, 4 runs: 2 to 3 s each on 4 vCPUs (AMD EPYC).", "a r²SCAN single point in VASP, to screen a proposed structure, 39 runs (127 to 129 atoms): 598 to 1,419 s each on 16 vCPUs (AMD EPYC, Intel Xeon).", "a r²SCAN relaxation in VASP, with the guest's force constants, 5 runs (128 to 129 atoms): 1,702 to 3,329 s each on 32 vCPUs (AMD EPYC, Intel Xeon).", "a r²SCAN search for a saddle in VASP, with the guest's force constants and a descent to its ends, 2 runs (129 atoms): 3,354 to 3,366 s each on 32 vCPUs (AMD EPYC).", "PBEsol single points in VASP, with and without spin, 5 runs (128 to 129 atoms): 1,821 to 3,358 s each on 16 vCPUs (AMD EPYC, Intel Xeon).", "a search for single sites' forms with the learned potential PET-MAD-S 1.6, which only proposes structures, 3 runs (127 atoms): 304 to 347 s each on 4 vCPUs (Intel Xeon).", "a search for single sites' forms with the learned potential PET-OMat-S 1.0, which only proposes structures, 6 runs (127 atoms): 44 to 289 s each on 4 vCPUs (Intel Xeon).", "a r²SCAN relaxation in VASP, 7 runs (127 atoms): 864 to 1,658 s each on 32 vCPUs (AMD EPYC, Intel Xeon).", "a search for the guest's forms at a vacancy with the learned potential PET-OMat-S 1.0, which only proposes structures, 6 runs (128 atoms): 137 to 219 s each on 8 vCPUs (Intel Xeon).", "a search for the guest's forms at a vacancy with the learned potential PET-MAD-S 1.6, which only proposes structures, 3 runs (128 atoms): 103 to 276 s each on 8 vCPUs (AMD EPYC, Intel Xeon)."]}